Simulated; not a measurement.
{"formula": "Mg3Ir4Si", "space_group": "I4/mmm", "property": "plasma frequency and Fermi velocity", "method": {"name": "r²SCAN", "program": "The DFT code and BoltzTraP2 26.3.1", "known_error": "In our tests on 28 metals, its plasma frequencies missed the measured ones by 13% in the median and were mostly too high, most of all in the magnets Fe and FeSn, at 1.7 and 2.6 times the measured."}, "notes": ["BoltzTraP2 interpolated the bands from 180 irreducible k-points. The sums over the Fermi surface are at 300 K, without spin–orbit coupling. The plasma frequency is Drude's, unscreened. All electrons are taken to have one mean free path λ, which isn't calculated. Correlations that make electrons heavier are left out."], "structure": {"cell": {"a": 4.268, "c": 12.292}, "sites": [["Mg", "2a", 0, 0, 0], ["Mg", "4e", 0, 0, 0.2479], ["Ir", "8g", 0, 0.5, 0.1177], ["Si", "2b", 0, 0, 0.5]], "relaxed_in": "r²SCAN", "starting_structure": "a guess, made by putting other elements into another crystal's structure, and relaxing or resizing it with learned potentials"}, "values": {"plasma_frequency_eV": 6.75, "rms_fermi_velocity_1e5_m_per_s": 9.95, "resistivity_times_mean_free_path_1e-16_ohm_m2": 11.1, "lowest_plasma_frequency_eV": 6.49, "highest_plasma_frequency_eV": 6.87, "resistivity_times_mean_free_path_along_best_axis_1e-16_ohm_m2": 10.5, "resistivity_times_mean_free_path_along_worst_axis_1e-16_ohm_m2": 12.7}, "ground_state": {"method": "r²SCAN", "program": "dft", "energy_above_hull_meV_per_atom": 23, "magnetic_order": "none"}, "notes_on_the_results": {"notes": ["The plasma frequency is 6.87 eV in the ab plane and 6.49 along c, with a root mean square of 6.75. On their own k-mesh, these sums have 0.25 states per eV and atom at the Fermi level.", "The resistivity times λ is 10.5 × 10⁻¹⁶ Ω m² in the ab plane and 12.7 along c, with a harmonic mean of 11.1."]}, "run_times": {"this_property": ["r²SCAN single point with band energies, 2 runs (8 atoms, 400 k-points): 14 s (bands at 87 k-points) and 19 s (bands at 180 k-points) on 4 vCPUs (AMD EPYC).", "r²SCAN single point with band energies (8 atoms, 400 k-points, bands at 320 k-points): 11 s on 16 vCPUs (AMD EPYC).", "BoltzTraP2, band interpolation and Boltzmann transport, 2 runs (8 atoms, 8 bands): 19 s (87 irreducible k-points) and 20 s (180 irreducible k-points) on 4 vCPUs (AMD EPYC).", "Together these used 7.7 vCPU-minutes."]}}